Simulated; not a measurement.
{"formula": "TaIrPd2", "space_group": "Amm2", "property": "orbital make-up of the electronic states", "method": {"name": "r²SCAN, with Löwdin's projections of the states", "program": "our DFT code", "known_error": "In our tests on 61 crystals, our DFT code and VASP agreed within 0.05 eV on a centre and 1 point on a share nine times in ten, but another choice of orbitals often changes a share by 10 to 60% of itself, and typically moves a centre by 0.1 eV, or by 0.3 for an early metal's d and 0.7 for a metal's p."}, "notes": ["Our DFT code projects the states on free atoms' orbitals, made orthogonal by Löwdin's method, and our own script averages over energy, so counts and shares are approximate.", "A shell's centre is the mean energy of the middle 80% of its filled states, over all its element's atoms, and its marks are the means around their 10% and 90% points. Its count includes its share of the bonds, so a formally empty shell has one too.", "Energies are from the Fermi level, and states are counted down to −12 eV, or −17 for Ta 5d. A shell may have gaps between its marks, so its centre is a mean and needn't be a level. Weight in a distant band can pull a mark far out, and the centre too.", "Densities of states are of both spins, and are converged to about 5%, except beside narrow peaks and in dips. Those at the Fermi level are averaged over about 0.1 eV, so beside a steep edge they take in its tail.", "The rest of the states lies in shells that aren't named, such as most elements' outer s, or in no orbital, as between the atoms. Most metals' empty p shells aren't projected on, so their neighbours' counts and shares take in part of that weight.", "These states are calculated without spin–orbit coupling, which would split Ir 5d and Ta 5d."], "structure": {"cell": {"a": 4.495, "b": 5.613, "c": 9.545}, "sites": [["Ta", "2a", 0, 0, 0], ["Ta", "2b", 0.5, 0, 0.3196], ["Pd", "2a", 0, 0, 0.4949], ["Pd", "2b", 0.5, 0, 0.825], ["Pd", "4d", 0, 0.2488, 0.7459], ["Ir", "4e", 0.5, 0.2463, 0.5742]], "relaxed_in": "r²SCAN", "starting_structure": "a guess, made by putting other elements into a structure that a learned potential had relaxed, and scaling its cell"}, "values": {"filled_shells": {"Ta 5d": {"electrons_per_atom": 3.7, "centre_eV": -3.56, "lower_mark_eV": -6.1, "upper_mark_eV": -1.0}, "Pd 4d": {"electrons_per_atom": 9.2, "centre_eV": -3.87, "lower_mark_eV": -5.9, "upper_mark_eV": -1.6}, "Ir 5d": {"electrons_per_atom": 8.0, "centre_eV": -3.3, "lower_mark_eV": -5.8, "upper_mark_eV": -1.0}}, "states_at_the_fermi_level_per_eV_per_atom": 0.33, "mean_states_per_eV_per_atom_in_ranges_from_the_fermi_level": {"−1.5 to 0 eV": 0.69, "−0.3 to 0 eV": 0.21, "0 to 0.3 eV": 0.53, "0 to 1.5 eV": 0.62}, "shares_at_the_fermi_level_percent": {"Ta 5d": 30, "Pd 4d": 27, "Ir 5d": 23, "the rest": 20}, "states_at_the_fermi_level_per_eV_per_atom_of_its_element": {"Ta 5d": 0.4, "Pd 4d": 0.18, "Ir 5d": 0.31}}, "ground_state": {"method": "r²SCAN", "program": "our DFT code", "energy_above_hull_meV_per_atom": 50, "magnetic_order": "none"}, "notes_on_the_results": {"notes": ["Within 1.5 eV of the Fermi level the density of states, per eV and atom and averaged over about 0.1 eV, is highest (1.02) at −1.25 eV. Within 1.5 eV of the Fermi level it is lowest (0.20) at −0.20 eV."]}, "run_times": {"this_property": ["Our DFT code, r²SCAN single point with density of states (8 atoms, 8×8×8 k-mesh, 2,940-point k-mesh for the density of states): 49 s on 16 vCPUs (AMD EPYC)."]}}